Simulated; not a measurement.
{"material": "Fm-3m ScB₁₂(100) on P4/nmm BiOF(001)", "family": "metals on semiconductors and insulators", "design": {"substrate": "BiOF", "film": "ScB12", "fit": 1}, "method": "One abrupt interface between two stoichiometric slabs in vacuum, at 0 K, with the film strained to the substrate. Indices are on the axes of each space group's standard setting. Each crystal was relaxed beforehand in r²SCAN+rVV10 in VASP. The learned potential PET-MAD ranked its faces and endings, and with D3 chose the arrangement, and but for magnetic metals and some other magnets set the film's thinning and inner displacements and each slab's far face, which DFT holds as they are. r²SCAN+rVV10 in our DFT code (PAW, 480 eV, dipole correction) relaxed up to 6 Å on each side of the interface, and the same atoms of each slab alone, for up to three pairs of endings. The values are those of the pair with the highest work of separation less the cost of its two cuts, which is the potential's less what the bare slabs gain in DFT. Band edges are those of the unstrained bulk crystals in HSE06, plus any spin–orbit shift, lined up by the atoms' potentials in each slab's middle, and followed to the interface along any field there. The spin–orbit shifts of BiOF are HSE06's own, on that build. They're how far the whole zone's edges move, against the mean potential, when the coupling is turned on.", "check_against_measurements": {"summary": "The barriers were compared with published measurements on 249 pairs, whatever face was measured and with a pair's two barriers related by its measured gap, and were 0.45 eV off for electrons and 0.53 for holes (root mean square), with the largest misses on wide gaps. Their differences between two substrates under one metal beat predicting none, though for electrons only narrowly without the gaps of over 5 eV, but those between two metals on one substrate didn't: they were 0.44 eV off against 0.38, though 70% of those measured at 0.2 eV or more had the right sign. The works were compared with those of 62 pairs, mostly from liquid drops on ceramics or glass and then raised by 28% (the median by which the solid metals' calculated surface energies exceed their liquids' measured surface tensions), and were 0.76 J/m² too high on average, most of all on nitrides, SiC and diamond, and their differences were worse than predicting none (1.04 against 0.54 J/m²). The dipole is unchecked. Where two metals' barriers were calculated to differ by 0.65 eV or more, the measured difference was typically a third of that, so a ranking of metals is the calculation's, and may not hold in real contacts. The 25 electron barriers that were calculated at 0.6 eV or less, with 1.5 eV or more for holes, were 0.5 eV too low on average. About a fifth of the library was added after this comparison: most of its magnets, ordered alloys and semimetals, every crystal of over 24 atoms, and those with Pr, Nd or a noble gas. Eleven electron barriers with those metals, seven of them Cr's, were then 0.77 eV off, or 0.43 without Cr on BN, which was 2.2 eV too low. Three more were stopped unfinished.", "properties": {"electron barrier": {"bar": "missed, with an error in a change of substrate of 0.63 eV, against a bar of 0.40 and 1.31 for predicting no change", "least_change_taken_as_resolved": "0.65 eV"}, "hole barrier": {"bar": "missed, with an error in a change of substrate of 0.80 eV, against a bar of 0.40 and 1.71 for predicting no change", "least_change_taken_as_resolved": "0.8 eV"}}, "failed": {"a barrier's change between two metals on one substrate": "an error of 0.44 eV, against a bar of 0.40 and 0.38 for predicting no change", "work of separation": "an error in a change of 1.04 J/m², against a bar of 0.45 and 0.54 for predicting no change"}}, "known_limit": "Against measurements of liquid metals on crystals with a gap, this method's works of separation did worse than predicting no change. They are those of ideal, clean faces, and can be many times the measured ones, above all on diamond, SiC and nitrides.", "warnings": ["Nothing tests how far the two crystals would react in time, or whether this interface could be grown. Other faces, endings or oxygen contents can give very different values."], "caution": "Some of these results are doubtful; see the notes after them.", "substrate": {"formula": "BiOF", "space_group": "P4/nmm", "lattice_lengths_A": [3.729, 3.729, 6.179], "face": "(001)", "cells_in_the_ending": 1, "outer_planes_before_relaxing": "F, Bi at 0.8 Å, O₂ at 2.1 Å", "on_the_relaxed_bare_face": "each element's outermost atom lies at a depth of 0.0 Å for F, 0.8 Å for Bi and 2.1 Å for O", "hse06_gap_eV": 4.09, "r2scan_rvv10_gap_without_spin_orbit_coupling_eV": 3.78, "spin_orbit_coupling_included": true, "bare_ionisation_energy_eV": 7.46, "bare_electron_affinity_eV": 3.37}, "film": {"formula": "ScB12", "space_group": "Fm-3m", "lattice_lengths_A": [7.398, 7.398, 7.398], "face": "(100)", "cells_in_the_ending": 1, "outer_planes_before_relaxing": "ScB₄, B₄ at 1.3 Å, B₄ at 2.4 Å", "on_the_relaxed_bare_face": "each element's outermost atom lies at a depth of 0.0 Å for B and 0.3 Å for Sc", "note": "The lattice lengths are the unstrained crystal's, and the bare levels the strained film's.", "bare_work_function_eV": 4.07}, "fit": "1 cell of ScB₁₂(100) on 2 of BiOF(001), with [01-1] along [110], in 27.8 Å² and 75 atoms; the film is strained by +0.8% and +0.8% in the plane and −0.4% along its normal", "values": {"electron_barrier_eV": null, "hole_barrier_eV": null, "work_of_separation_J_per_m2": 0.89, "shortest_distance_across_A": 1.6, "interface_dipole_eV": null}, "standard_errors": {"electron_barrier_eV": null, "hole_barrier_eV": null, "interface_dipole_eV": null}, "definitions": {"electron_barrier_eV": "The substrate's conduction edge less the Fermi level.", "hole_barrier_eV": "The Fermi level less the substrate's valence edge.", "work_of_separation_J_per_m2": "The energy to part the interface into two relaxed slabs, with the film still strained.", "shortest_distance_across_A": "The shortest distance between an atom of the substrate and one of the film.", "interface_dipole_eV": "How far joining raises the film's levels against the substrate's, from where a common vacuum level puts them.", "standard_errors": "Rough allowances for tied endings, a field in a slab, charge in r²SCAN's bands or a semimetal's gap on the k-mesh. They aren't statistical, and leave out the method's own error."}, "search": ["the learned potential PET-MAD, with D3's dispersion, relaxed 32 placings of 2 pairs of endings, and has a work of separation of 1.20 J/m² for this one", "BiOF ends, before relaxing and in one cell of its face, in F, Bi at 0.8 Å, O₂ at 2.1 Å", "ScB₁₂ ends, before relaxing and in one cell of its face, in ScB₄, B₄ at 1.3 Å, B₄ at 2.4 Å"], "other_endings": null, "bonding": "shortest distance across 1.60 Å (B–F, the film's atom first); contacts within 1.17 times their covalent radii and 0.7 Å of both atoms' shortest: B–F 3.6 per nm² at 1.60 Å, Sc–F 3.6 per nm² at 2.16 Å", "structure": {"cell_A": [[3.729, 3.729, 0.0], [-3.729, 3.729, 0.0], [0.0, 0.0, 43.2]], "symbols": "F Bi O O Bi F F Bi O O Bi F F Bi O O Bi F F Bi O O Bi F F Bi O O Bi F F Bi O O Bi F B B B B B B B B Sc B B B B B B B B B B B B Sc B B B B B B B B B B B B Sc B B B B", "substrate_atoms": 36, "positions_from_the_learned_potential_A": [[-1.73, 3.9, 7.46], [-0.1, 1.75, 8.28], [-0.02, 7.44, 9.59], [1.84, 1.85, 9.59], [-1.91, 3.67, 10.88], [0.05, 1.94, 11.75], [-1.86, 3.73, 13.63], [-0.0, 1.86, 14.48], [0.0, 0.0, 15.78], [1.86, 1.86, 15.78], [-1.86, 3.73, 17.08], [-0.0, 1.86, 17.93], [-1.63, 3.79, 19.9], [0.03, 1.93, 20.67], [0.0, 0.0, 21.97], [-1.84, 5.6, 21.98], [-1.92, 3.69, 23.3], [0.47, 2.08, 24.31], [2.0, 3.9, 7.46], [-0.1, 5.47, 8.28], [-0.02, 3.71, 9.59], [1.84, 5.58, 9.59], [1.82, 3.67, 10.88], [0.05, 5.67, 11.75], [1.86, 3.73, 13.63], [-0.0, 5.59, 14.48], [-0.0, 3.73, 15.78], [1.86, 5.59, 15.78], [1.86, 3.73, 17.08], [-0.0, 5.59, 17.93], [1.65, 3.67, 19.89], [-0.02, 5.53, 20.66], [0.01, 3.73, 22.05], [1.86, 5.58, 22.0], [1.9, 3.74, 23.25], [-0.41, 5.18, 24.59], [1.96, 2.39, 35.74], [-0.87, 2.4, 35.74], [0.54, 1.57, 35.66], [0.55, 3.23, 35.65], [-0.38, 6.13, 34.93], [-2.26, 2.4, 34.93], [-3.19, 3.86, 34.69], [0.54, 4.66, 34.68], [0.54, 2.39, 33.28], [2.98, 3.62, 33.52], [1.84, 4.9, 33.52], [-0.75, 4.9, 33.52], [-1.89, 3.63, 33.52], [-1.91, 2.4, 32.26], [-0.73, 6.13, 32.26], [0.54, 4.88, 32.26], [-3.18, 3.64, 32.26], [-0.72, 2.4, 31.06], [1.81, 2.4, 31.05], [0.54, 3.66, 31.05], [0.55, 1.14, 31.06], [0.53, 6.13, 29.81], [-0.69, 3.74, 29.83], [-1.93, 4.91, 29.79], [-0.69, 1.06, 29.83], [1.8, 3.62, 29.78], [1.77, 2.39, 28.49], [-0.79, 2.41, 28.71], [0.51, 1.16, 28.54], [0.5, 3.65, 28.52], [-0.87, 6.11, 27.15], [-2.03, 2.41, 27.55], [-3.2, 3.69, 27.27], [0.52, 4.83, 27.24], [0.45, 2.36, 26.39], [2.85, 3.92, 26.37], [1.87, 5.24, 26.11], [-0.74, 4.71, 26.02], [-1.84, 3.32, 26.11]], "relaxed_positions_A": [[-1.73, 3.9, 7.46], [-0.1, 1.75, 8.28], [-0.02, 7.44, 9.59], [1.84, 1.85, 9.59], [-1.91, 3.67, 10.88], [0.05, 1.94, 11.75], [-1.86, 3.73, 13.63], [0.0, 1.86, 14.48], [0.0, 0.0, 15.78], [1.86, 1.86, 15.78], [-1.86, 3.73, 17.08], [0.0, 1.86, 17.93], [-1.74, 3.82, 19.83], [0.05, 1.9, 20.68], [0.01, -0.0, 21.96], [-1.83, 5.61, 21.95], [-1.9, 3.69, 23.31], [0.39, 2.09, 24.24], [2.0, 3.9, 7.46], [-0.1, 5.47, 8.28], [-0.02, 3.71, 9.59], [1.84, 5.58, 9.59], [1.82, 3.67, 10.88], [0.05, 5.67, 11.75], [1.86, 3.73, 13.63], [0.0, 5.59, 14.48], [0.0, 3.73, 15.78], [1.86, 5.59, 15.78], [1.86, 3.73, 17.08], [0.0, 5.59, 17.93], [1.78, 3.65, 19.81], [-0.01, 5.56, 20.66], [0.03, 3.74, 22.01], [1.88, 5.58, 21.99], [1.89, 3.73, 23.24], [-0.44, 5.2, 24.55], [1.96, 2.39, 35.74], [-0.86, 2.4, 35.75], [0.55, 1.57, 35.66], [0.55, 3.23, 35.65], [-0.37, 6.13, 34.94], [-2.26, 2.4, 34.93], [-3.18, 3.86, 34.69], [0.55, 4.67, 34.69], [0.55, 2.4, 33.28], [2.98, 3.62, 33.52], [1.84, 4.9, 33.52], [-0.75, 4.91, 33.52], [-1.89, 3.63, 33.52], [-1.9, 2.4, 32.27], [-0.73, 6.13, 32.26], [0.55, 4.88, 32.27], [-3.18, 3.64, 32.27], [-0.71, 2.4, 31.06], [1.81, 2.4, 31.06], [0.55, 3.66, 31.06], [0.55, 1.14, 31.06], [0.53, 6.12, 29.85], [-0.69, 3.73, 29.83], [-1.92, 4.9, 29.79], [-0.7, 1.07, 29.83], [1.8, 3.63, 29.78], [1.74, 2.39, 28.49], [-0.76, 2.4, 28.68], [0.51, 1.12, 28.56], [0.51, 3.68, 28.53], [-0.92, 6.11, 27.13], [-2.01, 2.41, 27.53], [-3.2, 3.68, 27.28], [0.51, 4.84, 27.24], [0.46, 2.36, 26.37], [2.84, 3.9, 26.38], [1.85, 5.22, 26.11], [-0.77, 4.73, 26.04], [-1.87, 3.33, 26.1]], "largest_force_eV_per_A": 0.076}, "notes_on_the_results": {"warnings": ["The Fermi level has reached r²SCAN's own conduction band, whose carriers hold it back, so the barriers are less sure. The edges are read just behind the relaxed atoms.", "ScB₁₂ has few states at its Fermi level, which its faces, strain or doping can therefore move, and it's calculated without spin–orbit coupling.", "The comparison with measurements had no search of the whole zone, and took every spin–orbit shift from r²SCAN, so it doesn't test how the edges of BiOF are found here."], "why_null": "Values of electron_barrier_eV, hole_barrier_eV, interface_dipole_eV and other_endings that aren't known to be sound are left out."}, "run_times": ["structure search with the learned potential PET-MAD and D3 (75 atoms): 187 s on 16 vCPUs (AMD EPYC).", "r²SCAN+rVV10 potentials and edges of a bulk crystal in our DFT code (6 atoms): 4 s on 16 vCPUs (AMD EPYC).", "HSE06 band edges of a bulk crystal in our DFT code (6 atoms): 6 s on 16 vCPUs (AMD EPYC).", "r²SCAN+rVV10 relaxation of a slab in our DFT code, 5 runs (36 to 75 atoms): 26 to 273 s each on 16 vCPUs (AMD EPYC, Intel Xeon).", "r²SCAN+rVV10 single point of a slab in our DFT code, 5 runs (36 to 75 atoms): 75 to 364 s each on 16 vCPUs (AMD EPYC, Intel Xeon).", "HSE06 band edges of BiOF, at listed points and over the zone, in our DFT code (6 atoms): 12 s on 16 vCPUs (AMD EPYC).", "HSE06 band edges of BiOF over the zone, without and with spin–orbit coupling, each started from r²SCAN, in our DFT code (6 atoms): 38 s on 16 vCPUs (Intel Xeon)."]}